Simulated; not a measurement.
{"material": "Fd-3m LiGa(100) on F-43m InSb(100)", "family": "metals on semiconductors and insulators", "design": {"substrate": "InSb", "film": "LiGa", "fit": 1}, "method": "One abrupt interface between two stoichiometric slabs in vacuum, at 0 K, with the film strained to the substrate. Indices are on the axes of each space group's standard setting. Each crystal was relaxed beforehand in r²SCAN+rVV10 in VASP. The learned potential PET-MAD ranked its faces and endings, and with D3 chose the arrangement, and but for magnetic metals and some other magnets set the film's thinning and inner displacements and each slab's far face, which DFT holds as they are. r²SCAN+rVV10 in our DFT code (PAW, 480 eV, dipole correction) relaxed up to 6 Å on each side of the interface, and the same atoms of each slab alone, for up to three pairs of endings. The values are those of the pair with the highest work of separation less the cost of its two cuts, which is the potential's less what the bare slabs gain in DFT. Band edges are those of the unstrained bulk crystals in HSE06, plus any spin–orbit shift from r²SCAN in VASP, lined up by the atoms' potentials in each slab's middle, and followed to the interface along any field there.", "check_against_measurements": {"summary": "The barriers were compared with published measurements on 249 pairs, whatever face was measured and with a pair's two barriers related by its measured gap, and were 0.45 eV off for electrons and 0.53 for holes (root mean square), with the largest misses on wide gaps. Their differences between two substrates under one metal beat predicting none, though for electrons only narrowly without the gaps of over 5 eV, but those between two metals on one substrate didn't: they were 0.44 eV off against 0.38, though 70% of those measured at 0.2 eV or more had the right sign. The works were compared with those of 62 pairs, mostly from liquid drops on ceramics or glass and then raised by 28% (the median by which the solid metals' calculated surface energies exceed their liquids' measured surface tensions), and were 0.76 J/m² too high on average, most of all on nitrides, SiC and diamond, and their differences were worse than predicting none (1.04 against 0.54 J/m²). The dipole is unchecked. Where two metals' barriers were calculated to differ by 0.65 eV or more, the measured difference was typically a third of that, so a ranking of metals is the calculation's, and may not hold in real contacts. The 25 electron barriers that were calculated at 0.6 eV or less, with 1.5 eV or more for holes, were 0.5 eV too low on average. About a fifth of the library was added after this comparison: most of its magnets, ordered alloys and semimetals, every crystal of over 24 atoms, and those with Pr, Nd or a noble gas. Eleven electron barriers with those metals, seven of them Cr's, were then 0.77 eV off, or 0.43 without Cr on BN, which was 2.2 eV too low. Three more were stopped unfinished.", "properties": {"electron barrier": {"bar": "missed, with an error in a change of substrate of 0.63 eV, against a bar of 0.40 and 1.31 for predicting no change", "least_change_taken_as_resolved": "0.65 eV"}, "hole barrier": {"bar": "missed, with an error in a change of substrate of 0.80 eV, against a bar of 0.40 and 1.71 for predicting no change", "least_change_taken_as_resolved": "0.8 eV"}}, "failed": {"a barrier's change between two metals on one substrate": "an error of 0.44 eV, against a bar of 0.40 and 0.38 for predicting no change", "work of separation": "an error in a change of 1.04 J/m², against a bar of 0.45 and 0.54 for predicting no change"}}, "known_limit": "Against measurements of liquid metals on crystals with a gap, this method's works of separation did worse than predicting no change. They are those of ideal, clean faces, and can be many times the measured ones, above all on diamond, SiC and nitrides. Our DFT code often warns that a k-mesh, which is shifted off Γ, lacks the crystal's symmetry. For 107 bulk crystals with that warning, the HSE06 gaps were within 0.1 eV of VASP's. Its effect on the slabs is untested.", "warnings": ["Nothing tests how far the two crystals would react in time, or whether this interface could be grown. Other faces, endings or oxygen contents can give very different values."], "caution": "Some of these results are doubtful; see the notes after them.", "substrate": {"formula": "InSb", "space_group": "F-43m", "lattice_lengths_A": [6.528, 6.528, 6.528], "face": "(100)", "cells_in_the_ending": 2, "outer_planes_before_relaxing": "Sb, In₂ at 1.6 Å", "on_the_relaxed_bare_face": "each element's outermost atom lies at a depth of 0.0 Å for Sb and 2.7 Å for In", "hse06_gap_eV": 0.09, "r2scan_rvv10_gap_without_spin_orbit_coupling_eV": 0.09, "spin_orbit_coupling_included": true, "bare_ionisation_energy_eV": 4.68, "bare_electron_affinity_eV": 4.59}, "film": {"formula": "LiGa", "space_group": "Fd-3m", "lattice_lengths_A": [6.139, 6.139, 6.139], "face": "(100)", "cells_in_the_ending": 1, "outer_planes_before_relaxing": "LiGa, LiGa at 1.5 Å", "on_the_relaxed_bare_face": "each element's outermost atom lies at a depth of 0.0 Å for Li and 0.5 Å for Ga", "note": "The lattice lengths are the unstrained crystal's, and the bare levels the strained film's.", "bare_work_function_eV": 3.69}, "fit": "5 cells of LiGa(100) on 4 of InSb(100), with [031] along [01-1], in 85.2 Å² and 136 atoms; the film is strained by −4.9% and −4.9% in the plane and +5.1% along its normal", "values": {"electron_barrier_eV": 0.0, "hole_barrier_eV": 0.09, "work_of_separation_J_per_m2": 1.44, "shortest_distance_across_A": 2.6, "interface_dipole_eV": -0.91}, "standard_errors": {}, "definitions": {"electron_barrier_eV": "The substrate's conduction edge less the Fermi level.", "hole_barrier_eV": "The Fermi level less the substrate's valence edge.", "work_of_separation_J_per_m2": "The energy to part the interface into two relaxed slabs, with the film still strained.", "shortest_distance_across_A": "The shortest distance between an atom of the substrate and one of the film.", "interface_dipole_eV": "How far joining raises the film's levels against the substrate's, from where a common vacuum level puts them."}, "search": ["the learned potential PET-MAD, with D3's dispersion, relaxed 32 placings of 2 pairs of endings, and has a work of separation of 1.52 J/m² for this one", "InSb(100) is made neutral by a partly filled outer plane, and ends, before relaxing and in 2 cells of its face, in Sb, In₂ at 1.6 Å", "LiGa ends, before relaxing and in one cell of its face, in LiGa, LiGa at 1.5 Å"], "other_endings": ["in the same DFT with InSb ending in In, Sb₂ at 1.6 Å, which ranks 0.08 J/m² behind: electron barrier −0.16 eV, hole barrier 0.25 eV, dipole −0.44 eV and work of separation 1.05 J/m², with a bare ionisation energy of 4.38 eV for InSb and Ga–In nearest across (its joined cell's furthest atom, of Li, moved 2.53 Å; less sure, for charge in r²SCAN's own bands, a negative barrier, a rearranged joined cell, a rearranged bare slab and the start of a reaction or of mixing)"], "bonding": "shortest distance across 2.60 Å (Li–Sb, the film's atom first); contacts within 1.17 times their covalent radii and 0.7 Å of both atoms' shortest: Li–Sb 9.4 per nm² at 2.60–3.07 Å, Ga–Sb 4.7 per nm² at 2.63–2.69 Å, Ga–In 2.3 per nm² at 2.75–2.76 Å, Li–In 7.0 per nm² at 2.93–3.15 Å", "structure": {"cell_A": [[0.0, 9.231, 0.0], [-9.231, 0.0, 0.0], [0.0, 0.0, 50.4]], "symbols": "Sb In In Sb Sb In In Sb Sb In In Sb Sb In In Sb Sb In In Sb Sb In In Sb Sb In In Sb Sb In In Sb Sb In In Sb Sb In In Sb Sb In In Sb Sb In In Sb Sb In In Sb Sb In In Sb Li Ga Li Ga Li Ga Li Ga Li Ga Li Ga Li Ga Li Ga Li Ga Li Ga Li Ga Li Ga Li Ga Li Ga Li Ga Li Ga Li Ga Li Ga Li Ga Li Ga Li Ga Li Ga Li Ga Li Ga Li Ga Li Ga Li Ga Li Ga Li Ga Li Ga Li Ga Li Ga Li Ga Li Ga Li Ga Li Ga Li Ga Li Ga Li Ga Li Ga", "substrate_atoms": 56, "positions_from_the_learned_potential_A": [[-9.23, 2.3, 7.07], [-9.23, 0.55, 9.18], [-9.23, 4.05, 9.18], [-6.92, 4.62, 10.71], [-2.3, 4.62, 10.7], [-2.29, 6.93, 12.37], [-2.33, 2.31, 12.36], [-9.23, 2.31, 13.99], [-9.23, 6.92, 13.99], [-0.0, 0.0, 15.62], [0.0, 4.62, 15.62], [-6.92, 4.62, 17.25], [-2.31, 4.62, 17.25], [-6.92, 2.31, 18.88], [-2.31, 2.31, 18.88], [-0.0, 2.31, 20.51], [0.0, 6.92, 20.51], [-0.0, 0.0, 22.15], [0.0, 4.62, 22.15], [-6.92, 4.62, 23.78], [-2.31, 4.62, 23.78], [-6.82, 2.26, 25.38], [-6.82, 6.98, 25.42], [-9.23, 2.3, 26.78], [-0.02, 6.91, 26.83], [-0.76, 0.0, 28.18], [-8.46, 4.6, 28.17], [-1.21, 4.13, 30.11], [-4.61, 6.92, 7.07], [-4.61, 5.17, 9.18], [-4.61, 8.66, 9.18], [-2.3, 0.0, 10.71], [-6.92, 0.0, 10.7], [-6.9, 2.31, 12.37], [-6.94, 6.93, 12.36], [-4.62, 6.92, 13.99], [-4.62, 2.31, 13.99], [-4.62, 4.62, 15.62], [-4.62, 0.0, 15.62], [-2.31, 0.0, 17.25], [-6.92, 0.0, 17.25], [-2.31, 6.92, 18.88], [-6.92, 6.92, 18.88], [-4.62, 6.92, 20.51], [-4.62, 2.31, 20.51], [-4.62, 4.62, 22.15], [-4.62, 0.0, 22.15], [-2.31, 0.0, 23.78], [-6.92, 0.0, 23.78], [-2.45, 6.87, 25.43], [-2.41, 2.35, 25.38], [-4.64, 6.94, 27.36], [-4.62, 2.31, 27.24], [-5.67, 4.62, 28.77], [-3.55, 0.0, 28.77], [-7.98, 0.44, 30.09], [-9.21, 6.9, 43.33], [-8.28, 0.45, 42.83], [-7.36, 7.83, 41.24], [-0.89, 8.75, 41.23], [-8.28, 0.45, 39.62], [-9.21, 6.91, 39.54], [-0.9, 8.75, 37.95], [-7.36, 7.83, 37.93], [-9.2, 6.91, 36.3], [-8.28, 0.47, 36.31], [-7.36, 7.85, 34.68], [-0.89, 8.77, 34.72], [-8.22, 0.42, 32.98], [-9.2, 6.91, 33.13], [-1.14, 8.68, 31.05], [-7.27, 7.65, 31.64], [-5.51, 8.75, 43.33], [-4.59, 2.29, 42.83], [-3.66, 0.44, 41.24], [-6.43, 1.37, 41.23], [-4.59, 2.29, 39.62], [-5.51, 8.75, 39.54], [-6.44, 1.37, 37.95], [-3.67, 0.45, 37.93], [-5.53, 8.77, 36.32], [-4.59, 2.29, 36.34], [-3.69, 0.47, 34.72], [-6.42, 1.39, 34.69], [-4.59, 2.3, 32.96], [-5.5, 8.72, 33.1], [-5.76, 1.8, 29.99], [-3.78, 0.42, 31.47], [-7.36, 3.21, 43.33], [-6.43, 5.98, 42.83], [-5.51, 4.14, 41.24], [-8.28, 5.06, 41.23], [-6.43, 5.98, 39.62], [-7.36, 3.21, 39.54], [-8.28, 5.06, 37.95], [-5.51, 4.14, 37.93], [-7.37, 3.21, 36.31], [-6.45, 5.99, 36.34], [-5.5, 4.12, 34.72], [-8.28, 5.04, 34.72], [-6.34, 5.95, 33.13], [-7.3, 3.25, 33.03], [-8.03, 5.12, 31.05], [-5.39, 4.17, 31.47], [-3.67, 5.06, 43.33], [-2.74, 7.83, 42.83], [-1.82, 5.98, 41.24], [-4.59, 6.91, 41.23], [-2.74, 7.83, 39.62], [-3.67, 5.06, 39.54], [-4.59, 6.91, 37.95], [-1.82, 5.98, 37.93], [-3.65, 5.05, 36.32], [-2.73, 7.83, 36.34], [-1.82, 5.97, 34.68], [-4.59, 6.91, 34.79], [-2.83, 7.87, 33.12], [-3.68, 5.1, 33.11], [-4.6, 6.91, 30.73], [-1.9, 6.16, 31.65], [-1.82, 1.36, 43.33], [-0.89, 4.14, 42.83], [-9.2, 2.29, 41.24], [-2.74, 3.21, 41.23], [-0.9, 4.14, 39.62], [-1.82, 1.37, 39.54], [-2.74, 3.22, 37.95], [-9.2, 2.29, 37.93], [-1.8, 1.38, 36.31], [-0.89, 4.12, 36.31], [-9.2, 2.29, 34.57], [-2.76, 3.19, 34.7], [-0.95, 4.16, 32.99], [-1.88, 1.33, 33.03], [-3.44, 2.82, 29.94], [-9.2, 2.29, 31.61]], "relaxed_positions_A": [[-9.23, 2.3, 7.07], [-9.23, 0.55, 9.18], [-9.23, 4.05, 9.18], [-6.92, 4.62, 10.71], [-2.3, 4.62, 10.7], [-2.29, 6.93, 12.37], [-2.33, 2.31, 12.36], [-9.23, 2.31, 13.99], [-9.23, 6.92, 13.99], [0.0, 0.0, 15.62], [0.0, 4.62, 15.62], [-6.92, 4.62, 17.25], [-2.31, 4.62, 17.25], [-6.92, 2.31, 18.88], [-2.31, 2.31, 18.88], [0.0, 2.31, 20.51], [0.0, 6.92, 20.51], [0.0, 0.0, 22.15], [0.0, 4.62, 22.15], [-6.92, 4.62, 23.78], [-2.31, 4.62, 23.78], [-6.81, 2.26, 25.39], [-6.81, 6.98, 25.43], [-9.23, 2.31, 26.76], [0.0, 6.92, 26.84], [-0.77, 0.01, 28.19], [-8.45, 4.6, 28.19], [-1.21, 4.15, 30.13], [-4.61, 6.92, 7.07], [-4.61, 5.17, 9.18], [-4.61, 8.66, 9.18], [-2.3, 0.0, 10.71], [-6.92, 0.0, 10.7], [-6.9, 2.31, 12.37], [-6.94, 6.93, 12.36], [-4.62, 6.92, 13.99], [-4.62, 2.31, 13.99], [-4.62, 4.62, 15.62], [-4.62, 0.0, 15.62], [-2.31, 0.0, 17.25], [-6.92, 0.0, 17.25], [-2.31, 6.92, 18.88], [-6.92, 6.92, 18.88], [-4.62, 6.92, 20.51], [-4.62, 2.31, 20.51], [-4.62, 4.62, 22.15], [-4.62, 0.0, 22.15], [-2.31, 0.0, 23.78], [-6.92, 0.0, 23.78], [-2.41, 6.87, 25.43], [-2.42, 2.35, 25.39], [-4.61, 6.92, 27.29], [-4.61, 2.3, 27.24], [-5.65, 4.64, 28.78], [-3.56, -0.04, 28.78], [-7.99, 0.44, 30.12], [-9.21, 6.9, 43.45], [-8.28, 0.45, 42.95], [-7.36, 7.83, 41.36], [-0.9, 8.76, 41.35], [-8.28, 0.45, 39.74], [-9.21, 6.91, 39.66], [-0.9, 8.76, 38.07], [-7.36, 7.83, 38.05], [-9.21, 6.91, 36.38], [-8.29, 0.46, 36.38], [-7.36, 7.85, 34.72], [-0.9, 8.77, 34.75], [-8.22, 0.41, 33.0], [-9.21, 6.91, 33.15], [-1.19, 8.71, 31.05], [-7.28, 7.63, 31.63], [-5.52, 8.75, 43.45], [-4.59, 2.29, 42.95], [-3.67, 0.45, 41.36], [-6.44, 1.37, 41.35], [-4.59, 2.29, 39.74], [-5.52, 8.76, 39.66], [-6.44, 1.37, 38.07], [-3.67, 0.45, 38.05], [-5.53, 8.77, 36.4], [-4.59, 2.29, 36.43], [-3.69, 0.47, 34.77], [-6.42, 1.4, 34.74], [-4.59, 2.3, 33.0], [-5.51, 8.72, 33.14], [-5.78, 1.81, 30.03], [-3.81, 0.44, 31.48], [-7.36, 3.21, 43.45], [-6.44, 5.99, 42.95], [-5.51, 4.14, 41.36], [-8.28, 5.06, 41.35], [-6.44, 5.99, 39.74], [-7.36, 3.22, 39.66], [-8.29, 5.06, 38.07], [-5.52, 4.14, 38.05], [-7.38, 3.21, 36.39], [-6.45, 5.99, 36.42], [-5.5, 4.12, 34.77], [-8.29, 5.05, 34.75], [-6.35, 5.95, 33.14], [-7.29, 3.25, 33.06], [-8.0, 5.11, 31.05], [-5.37, 4.16, 31.48], [-3.67, 5.06, 43.45], [-2.74, 7.83, 42.95], [-1.82, 5.99, 41.36], [-4.59, 6.91, 41.35], [-2.75, 7.83, 39.74], [-3.67, 5.06, 39.66], [-4.59, 6.91, 38.07], [-1.82, 5.99, 38.05], [-3.65, 5.06, 36.4], [-2.73, 7.83, 36.42], [-1.82, 5.98, 34.72], [-4.59, 6.91, 34.83], [-2.84, 7.87, 33.14], [-3.68, 5.1, 33.14], [-4.59, 6.91, 30.82], [-1.91, 6.18, 31.64], [-1.83, 1.37, 43.45], [-0.9, 4.14, 42.95], [-9.21, 2.29, 41.36], [-2.74, 3.22, 41.35], [-0.9, 4.14, 39.74], [-1.82, 1.37, 39.66], [-2.75, 3.22, 38.07], [-9.21, 2.29, 38.05], [-1.81, 1.38, 36.39], [-0.9, 4.12, 36.38], [-9.21, 2.29, 34.62], [-2.76, 3.19, 34.74], [-0.96, 4.18, 33.0], [-1.9, 1.34, 33.06], [-3.43, 2.79, 30.0], [-9.21, 2.29, 31.65]], "largest_force_eV_per_A": 0.018}, "notes_on_the_results": {"warnings": ["The slab of InSb carries a field, by which its levels are put 0.26 eV higher at the interface than in its middle. The values are less sure for that.", "InSb's bare levels, and so the dipole, are those of its partly filled plane, and may be far from a real surface's. So may the line-up, where the crystals hardly bond.", "r²SCAN inverts InSb's bands, at least with spin–orbit coupling, so its shifts are those of its p and s levels at Γ, which were told apart once beforehand. Its edges are less sure for that.", "The joined cell has rearranged, moving an atom of Sb in InSb by 1.2 Å and an atom of Li in LiGa by 1.8 Å, and another search could end elsewhere.", "The crystals have begun to react or mix, and the values include that. These atoms have lost at least half of their shortest bonds to their own crystal, and are bonded to the other: 2 Li of LiGa (from Ga to Sb).", "Alone, the slab of InSb has rearranged, moving an atom of Sb by 2.9 Å. Its bare levels are that slab's, and the work is measured against it."]}, "run_times": ["structure search with the learned potential PET-MAD and D3 (136 atoms): 253 s on 16 vCPUs (AMD EPYC).", "r²SCAN+rVV10 potentials and edges of a bulk crystal in our DFT code (2 atoms): 5 s on 16 vCPUs (AMD EPYC).", "HSE06 band edges of a bulk crystal in our DFT code (2 atoms): 6 s on 16 vCPUs (AMD EPYC).", "r²SCAN+rVV10 relaxation of a slab in our DFT code, 5 runs (56 to 136 atoms): 108 to 598 s each on 16 vCPUs (AMD EPYC, Intel Xeon).", "r²SCAN+rVV10 single point of a slab in our DFT code, 5 runs (56 to 136 atoms): 105 to 699 s each on 16 vCPUs (Intel Xeon)."]}